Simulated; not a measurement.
{"material": "amorphous Ge₃₂S₆₈", "family": "chalcogenide glasses", "design": {"Ge": 32, "As": 0, "Sb": 0, "Si": 0, "Ga": 0, "chalcogens": {"S": 100}}, "nominal_atomic_percent": {"Ge": 32, "S": 68.0}, "method": "One small cell of this glass, which a learned potential quenched from the melt. r²SCAN-D3 in the DFT code relaxed the atoms without spin, in a cell whose volume the potential had set, and HSE06 was run on the result. A gap lies between a cell's highest filled and lowest empty levels at Γ. The gap without tail states leaves about four orbitals per hundred atoms out of each band. The formation energy is from the elements' crystals, with no correction. The quench is many orders of magnitude faster than any real melt's, and the glass has no hydrogen or pores, so a deposited film may be denser or lighter. This composition may crystallise or unmix when it is really melted. In tests r²SCAN-D3 lowered the potential's resting cells by 20 to 75 meV/atom, so the potential's structures are approximate.", "check_against_measurements": "None of these values has been checked against measurements.", "atoms_in_the_cell": {"Ge": 26, "S": 55}, "shows_crystalline_order": false, "formation_energy_ev_per_atom": -0.269, "r2scan_gap_ev": 0.921, "r2scan_gap_without_tail_states_ev": 2.189, "hse06_gap_ev": 1.391, "hse06_gap_without_tail_states_ev": 2.888, "relaxation": {"converged": true, "steps": 14, "energy_change_ev": -1.212, "largest_force_left_ev_per_angstrom": 0.048}, "structure_from_the_learned_potential": {"cubic_cell_side_angstrom": 13.646, "positions_angstrom": {"Ge": [[11.054, 5.119, 4.412], [1.876, 7.702, 2.403], [6.849, 1.885, 2.223], [8.544, 10.583, 6.98], [3.665, 13.251, 5.899], [4.247, 9.496, 0.798], [13.25, 3.625, 6.984], [5.09, 0.259, 13.479], [10.418, 8.204, 6.659], [10.359, 2.164, 2.692], [3.058, 3.146, 6.43], [6.212, 4.494, 7.897], [5.201, 12.199, 2.683], [10.194, 7.041, 12.003], [13.103, 9.011, 4.559], [7.887, 5.946, 10.396], [11.137, 13.343, 12.141], [5.435, 11.248, 8.262], [1.042, 0.723, 7.616], [12.298, 1.747, 9.694], [2.331, 10.714, 11.867], [12.932, 9.448, 12.642], [9.253, 13.632, 9.054], [6.477, 13.129, 11.015], [8.133, 3.372, 5.017], [12.223, 7.24, 1.43]], "S": [[2.707, 2.072, 8.349], [1.68, 12.526, 6.566], [2.373, 11.438, 9.725], [11.506, 0.428, 1.771], [3.582, 10.064, 8.805], [7.01, 13.459, 3.085], [0.033, 0.014, 9.48], [8.719, 2.768, 1.31], [2.242, 9.825, 1.762], [10.558, 1.643, 8.327], [1.315, 8.72, 12.082], [11.981, 3.698, 2.983], [10.695, 6.054, 0.316], [4.585, 4.804, 6.423], [5.329, 2.312, 0.65], [11.663, 1.827, 11.841], [13.302, 3.692, 9.231], [10.142, 12.193, 10.51], [11.39, 4.815, 6.592], [9.558, 1.676, 4.72], [5.132, 13.371, 7.615], [3.867, 6.633, 2.324], [7.806, 3.082, 7.215], [1.358, 4.544, 5.98], [6.214, 3.192, 3.907], [1.167, 12.318, 12.953], [3.662, 12.961, 1.256], [6.818, 11.169, 10.017], [4.454, 10.446, 12.435], [12.666, 8.556, 6.774], [0.598, 6.383, 1.097], [12.963, 11.75, 12.187], [11.557, 7.219, 3.604], [7.146, 6.487, 8.362], [7.097, 12.948, 13.152], [4.106, 11.566, 4.52], [1.336, 7.635, 4.522], [10.06, 5.413, 10.457], [8.846, 5.362, 4.321], [5.999, 10.23, 1.975], [6.587, 4.31, 11.254], [9.612, 9.426, 8.522], [8.738, 12.808, 7.034], [12.186, 9.429, 1.084], [3.411, 1.578, 4.839], [8.037, 7.652, 11.844], [4.538, 7.283, 0.487], [7.568, 1.111, 9.979], [6.4, 9.974, 6.721], [4.391, 0.224, 11.351], [13.212, 1.566, 6.152], [10.15, 13.169, 0.523], [11.476, 8.667, 11.156], [9.584, 9.817, 5.179], [5.227, 3.787, 9.803]]}}, "structure_relaxed_by_dft": {"cubic_cell_side_angstrom": 13.646, "positions_angstrom": {"Ge": [[10.977, 5.241, 4.335], [1.959, 7.761, 2.805], [6.833, 1.902, 2.138], [8.631, 10.536, 6.987], [3.588, 13.28, 5.888], [4.217, 9.375, 0.918], [13.181, 3.611, 6.874], [5.12, 0.245, 13.437], [10.55, 8.277, 6.54], [10.322, 2.228, 2.653], [2.973, 3.126, 6.474], [6.187, 4.421, 7.92], [5.187, 12.202, 2.673], [10.237, 7.12, 11.96], [13.209, 9.407, 4.791], [8.048, 5.946, 10.308], [11.239, 13.38, 12.289], [5.375, 11.194, 8.063], [0.882, 0.651, 7.501], [12.279, 1.769, 9.714], [2.381, 10.472, 11.736], [12.836, 9.485, 12.62], [9.234, 0.008, 9.188], [6.315, 12.994, 10.951], [8.03, 3.364, 4.96], [12.273, 7.303, 1.548]], "S": [[2.512, 1.984, 8.311], [1.597, 12.469, 6.527], [2.379, 11.248, 9.614], [11.7, 0.547, 1.938], [3.491, 9.988, 8.439], [7.044, 13.436, 2.916], [13.47, 13.591, 9.309], [8.747, 2.567, 1.148], [2.245, 9.774, 1.832], [10.303, 1.928, 8.787], [1.162, 8.624, 12.077], [11.889, 3.813, 2.873], [11.041, 6.066, 0.127], [4.424, 4.85, 6.636], [5.423, 2.334, 0.488], [12.094, 1.722, 11.996], [13.227, 3.699, 9.154], [10.072, 12.255, 10.794], [11.456, 4.958, 6.504], [9.482, 1.692, 4.64], [5.05, 13.359, 7.579], [3.955, 6.737, 2.743], [7.544, 2.854, 7.075], [1.317, 4.55, 5.949], [6.174, 3.284, 3.724], [1.256, 12.161, 12.801], [3.689, 13.015, 1.253], [6.609, 11.065, 9.931], [4.427, 10.138, 12.461], [12.708, 9.113, 6.927], [0.652, 6.426, 1.494], [13.11, 11.679, 11.878], [11.374, 7.356, 3.635], [7.232, 6.38, 8.27], [7.019, 12.796, 13.067], [3.987, 11.639, 4.454], [1.401, 7.941, 4.886], [10.243, 5.534, 10.391], [8.761, 5.36, 4.307], [5.965, 10.212, 2.035], [7.144, 4.022, 11.013], [9.438, 9.194, 8.485], [9.221, 12.725, 7.201], [12.218, 9.505, 1.1], [3.39, 1.609, 4.862], [8.044, 7.585, 11.852], [4.497, 7.165, 0.799], [7.363, 0.959, 9.896], [6.46, 10.124, 6.498], [4.29, 0.212, 11.381], [13.044, 1.539, 6.105], [10.532, 13.016, 0.736], [11.322, 8.891, 11.147], [9.592, 9.979, 5.119], [5.403, 3.851, 9.928]]}}, "run_times": ["a learned potential's quench at 0.5 K/ps in LAMMPS, 4 melts to a run, 4 runs (400 atoms): 4,711 to 4,988 s each on 4 vCPUs (Intel Xeon).", "a learned potential's quench of 6 small cells in LAMMPS (81 atoms): 354 s on 4 vCPUs (AMD EPYC).", "r²SCAN-D3 relaxation, 6 runs (79 to 81 atoms): 91 to 271 s each on 16 vCPUs (AMD EPYC).", "r²SCAN-D3 single point, 6 runs (79 to 81 atoms): 7 to 11 s each on 16 vCPUs (AMD EPYC, Intel Xeon).", "HSE06 single point, 6 runs (79 to 81 atoms): 18 to 64 s each on 16 vCPUs (AMD EPYC, Intel Xeon)."]}